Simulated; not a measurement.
{"formula": "BaAgSi", "space_group": "P2_13", "property": "plasma frequency and Fermi velocity", "method": {"name": "r²SCAN", "program": "The DFT code and BoltzTraP2 26.3.1", "known_error": "In our tests on 28 metals, its plasma frequencies missed the measured ones by 13% in the median and were mostly too high, most of all in the magnets Fe and FeSn, at 1.7 and 2.6 times the measured."}, "notes": ["BoltzTraP2 interpolated the bands from 292 irreducible k-points. The sums over the Fermi surface are at 300 K, without spin–orbit coupling. The plasma frequency is Drude's, unscreened. All electrons are taken to have one mean free path λ, which isn't calculated. Correlations that make electrons heavier are left out."], "values": {"plasma_frequency_eV": 1.5, "rms_fermi_velocity_1e5_m_per_s": 2.57, "resistivity_times_mean_free_path_1e-16_ohm_m2": 60.4}, "structure": {"cell": {"a": 6.908}, "sites": [["Ba", "4a", 0.1097, 0.1097, 0.1097], ["Ag", "4a", 0.401, 0.401, 0.401], ["Si", "4a", 0.8283, 0.8283, 0.8283]], "relaxed_in": "r²SCAN", "starting_structure": "a guess, made by putting other elements into a known structure and scaling its cell"}, "ground_state": {"method": "r²SCAN", "program": "dft", "energy_above_hull_meV_per_atom": 90, "magnetic_order": "none"}, "notes_on_the_results": {"notes": ["On their own k-mesh, these sums have 0.36 states per eV and atom at the Fermi level."]}, "run_times": {"this_property": ["r²SCAN single point with band energies (12 atoms, 128 k-points, bands at 22 k-points): 21 s on 4 vCPUs (AMD EPYC).", "r²SCAN single point with band energies, 6 runs (12 atoms, 128 k-points): from 10 s (bands at 48 k-points) to 30 s (bands at 320 k-points) on 16 vCPUs (AMD EPYC), summing to 2.3 min.", "BoltzTraP2, band interpolation and Boltzmann transport, 4 runs (12 atoms, 8 bands): from 2 s (22 irreducible k-points) to 4 s (292 irreducible k-points) on 4 vCPUs (AMD EPYC), summing to 12 s.", "Together these used 40 vCPU-minutes."]}}